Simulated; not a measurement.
{"material": "Fm-3m LaSe(100) on Pbca HfO₂(001)", "family": "metals on semiconductors and insulators", "design": {"substrate": "HfO2 Pbca", "film": "LaSe", "fit": 1}, "method": "One abrupt interface between two stoichiometric slabs in vacuum, at 0 K, with the film strained to the substrate. Indices are on the axes of each space group's standard setting. Each crystal was relaxed beforehand in r²SCAN+rVV10 in VASP. The learned potential PET-MAD ranked its faces and endings, and with D3 chose the arrangement, and but for magnetic metals and some other magnets set the film's thinning and inner displacements and each slab's far face, which DFT holds as they are. r²SCAN+rVV10 in our DFT code (PAW, 480 eV, dipole correction) relaxed up to 6 Å on each side of the interface, and the same atoms of each slab alone, for up to three pairs of endings. The values are those of the pair with the highest work of separation less the cost of its two cuts, which is the potential's less what the bare slabs gain in DFT. Band edges are those of the unstrained bulk crystals in HSE06, plus any spin–orbit shift from r²SCAN in VASP, lined up by the atoms' potentials in each slab's middle, and followed to the interface along any field there.", "check_against_measurements": {"summary": "The barriers were compared with published measurements on 249 pairs, whatever face was measured and with a pair's two barriers related by its measured gap, and were 0.45 eV off for electrons and 0.53 for holes (root mean square), with the largest misses on wide gaps. Their differences between two substrates under one metal beat predicting none, though for electrons only narrowly without the gaps of over 5 eV, but those between two metals on one substrate didn't: they were 0.44 eV off against 0.38, though 70% of those measured at 0.2 eV or more had the right sign. The works were compared with those of 62 pairs, mostly from liquid drops on ceramics or glass and then raised by 28% (the median by which the solid metals' calculated surface energies exceed their liquids' measured surface tensions), and were 0.76 J/m² too high on average, most of all on nitrides, SiC and diamond, and their differences were worse than predicting none (1.04 against 0.54 J/m²). The dipole is unchecked. Where two metals' barriers were calculated to differ by 0.65 eV or more, the measured difference was typically a third of that, so a ranking of metals is the calculation's, and may not hold in real contacts. The 25 electron barriers that were calculated at 0.6 eV or less, with 1.5 eV or more for holes, were 0.5 eV too low on average. About a fifth of the library was added after this comparison: most of its magnets, ordered alloys and semimetals, every crystal of over 24 atoms, and those with Pr, Nd or a noble gas. Eleven electron barriers with those metals, seven of them Cr's, were then 0.77 eV off, or 0.43 without Cr on BN, which was 2.2 eV too low. Three more were stopped unfinished.", "properties": {"electron barrier": {"bar": "missed, with an error in a change of substrate of 0.63 eV, against a bar of 0.40 and 1.31 for predicting no change", "least_change_taken_as_resolved": "0.65 eV"}, "hole barrier": {"bar": "missed, with an error in a change of substrate of 0.80 eV, against a bar of 0.40 and 1.71 for predicting no change", "least_change_taken_as_resolved": "0.8 eV"}}, "failed": {"a barrier's change between two metals on one substrate": "an error of 0.44 eV, against a bar of 0.40 and 0.38 for predicting no change", "work of separation": "an error in a change of 1.04 J/m², against a bar of 0.45 and 0.54 for predicting no change"}}, "known_limit": "Against measurements of liquid metals on crystals with a gap, this method's works of separation did worse than predicting no change. They are those of ideal, clean faces, and can be many times the measured ones, above all on diamond, SiC and nitrides.", "warnings": ["Nothing tests how far the two crystals would react in time, or whether this interface could be grown. Other faces, endings or oxygen contents can give very different values."], "caution": "Some of these results are doubtful; see the notes after them.", "substrate": {"formula": "HfO2", "space_group": "Pbca", "lattice_lengths_A": [5.037, 9.968, 5.214], "face": "(001)", "cells_in_the_ending": 1, "outer_planes_before_relaxing": "O₂, O₂ at 0.6 Å, Hf₂ at 1.1 Å, Hf₂ at 1.4 Å (the cut goes through a plane of O₄, and leaves it partly filled, with O₂)", "on_the_relaxed_bare_face": "each element's outermost atom lies at a depth of 0.0 Å for O and 1.0 Å for Hf", "hse06_gap_eV": 6.01, "r2scan_rvv10_gap_without_spin_orbit_coupling_eV": 4.88, "spin_orbit_coupling_included": true, "bare_ionisation_energy_eV": 9.21, "bare_electron_affinity_eV": 3.2}, "film": {"formula": "LaSe", "space_group": "Fm-3m", "lattice_lengths_A": [6.083, 6.083, 6.083], "face": "(100)", "cells_in_the_ending": 1, "outer_planes_before_relaxing": "LaSe, LaSe at 3.0 Å", "on_the_relaxed_bare_face": "each element's outermost atom lies at a depth of 0.0 Å for Se and 0.3 Å for La", "note": "The lattice lengths are the unstrained crystal's, and the bare levels the strained film's.", "bare_work_function_eV": 2.22}, "fit": "5 cells of LaSe(100) on 2 of HfO₂(001), with [031] along [010], in 100.4 Å² and 208 atoms; the film is strained by +4.7% and +3.6% in the plane and −1.4% along its normal", "values": {"electron_barrier_eV": 0.67, "hole_barrier_eV": 5.34, "work_of_separation_J_per_m2": 1.4, "shortest_distance_across_A": 2.27, "interface_dipole_eV": -1.65}, "standard_errors": {}, "definitions": {"electron_barrier_eV": "The substrate's conduction edge less the Fermi level.", "hole_barrier_eV": "The Fermi level less the substrate's valence edge.", "work_of_separation_J_per_m2": "The energy to part the interface into two relaxed slabs, with the film still strained.", "shortest_distance_across_A": "The shortest distance between an atom of the substrate and one of the film.", "interface_dipole_eV": "How far joining raises the film's levels against the substrate's, from where a common vacuum level puts them."}, "search": ["the learned potential PET-MAD, with D3's dispersion, relaxed 32 placings, and has a work of separation of 1.70 J/m² for this one", "HfO₂ ends, before relaxing and in one cell of its face, in O₂, O₂ at 0.6 Å, Hf₂ at 1.1 Å, Hf₂ at 1.4 Å (the cut goes through a plane of O₄, and leaves it partly filled, with O₂)", "LaSe ends, before relaxing and in one cell of its face, in LaSe, LaSe at 3.0 Å"], "other_endings": [], "bonding": "shortest distance across 2.27 Å (La–O, the film's atom first); contacts within 1.17 times their covalent radii and 0.7 Å of both atoms' shortest: La–O 9.0 per nm² at 2.27–2.82 Å, Se–Hf 3.0 per nm² at 2.76–3.12 Å", "structure": {"cell_A": [[0.0, 9.968, 0.0], [-10.074, 0.0, 0.0], [0.0, 0.0, 43.2]], "symbols": "O O O O Hf Hf Hf Hf O O O O O O O O Hf Hf Hf Hf O O O O O O O O Hf Hf Hf Hf O O O O O O O O Hf Hf Hf Hf O O O O O O O O Hf Hf Hf Hf O O O O O O O O Hf Hf Hf Hf O O O O O O O O Hf Hf Hf Hf O O O O O O O O Hf Hf Hf Hf O O O O O O O O Hf Hf Hf Hf O O O O O O O O Hf Hf Hf Hf O O O O O O O O Hf Hf Hf Hf O O O O O O O O Hf Hf Hf Hf O O O O O O O O Hf Hf Hf Hf O O O O O O O O Hf Hf Hf Hf O O O O La Se La Se La Se La Se La Se La Se La Se La Se La Se La Se La Se La Se La Se La Se La Se La Se La Se La Se La Se La Se", "substrate_atoms": 168, "positions_from_the_learned_potential_A": [[-2.42, 4.96, 7.09], [-0.1, 9.94, 7.09], [-2.82, 7.79, 7.35], [-4.73, 2.81, 7.35], [-1.25, 3.78, 8.11], [-1.27, 8.76, 8.11], [-3.48, 6.2, 8.29], [-4.07, 1.21, 8.29], [-2.14, 2.09, 8.7], [-0.37, 7.07, 8.69], [-2.44, 4.78, 9.59], [-5.11, 9.77, 9.59], [-9.98, 4.8, 9.41], [-2.61, 9.78, 9.41], [-4.61, 2.19, 10.05], [-2.94, 7.17, 10.05], [-1.17, 6.12, 10.56], [-1.35, 1.14, 10.56], [-3.74, 3.84, 10.95], [-3.81, 8.82, 10.95], [-0.59, 7.86, 11.44], [-1.93, 2.87, 11.44], [-4.99, 5.19, 11.99], [-2.56, 0.21, 11.99], [-2.47, 5.25, 12.16], [-0.05, 0.27, 12.16], [-3.18, 7.89, 12.74], [-4.37, 2.9, 12.74], [-1.23, 3.84, 13.2], [-1.29, 8.82, 13.2], [-3.81, 6.13, 13.57], [-3.75, 1.15, 13.57], [-1.86, 2.08, 14.03], [-0.66, 7.07, 14.03], [-2.53, 4.75, 14.63], [-5.02, 9.73, 14.63], [-0.01, 4.75, 14.75], [-2.51, 9.73, 14.75], [-4.37, 2.08, 15.35], [-3.18, 7.07, 15.35], [-1.29, 6.13, 15.81], [-1.23, 1.15, 15.81], [-3.75, 3.84, 16.18], [-3.81, 8.82, 16.18], [-0.66, 7.89, 16.64], [-1.86, 2.9, 16.64], [-5.02, 5.22, 17.24], [-2.53, 0.23, 17.24], [-2.51, 5.22, 17.36], [-0.01, 0.23, 17.36], [-3.18, 7.89, 17.96], [-4.37, 2.9, 17.96], [-1.23, 3.84, 18.42], [-1.29, 8.82, 18.42], [-3.81, 6.13, 18.78], [-3.75, 1.15, 18.78], [-1.86, 2.08, 19.25], [-0.66, 7.07, 19.25], [-2.55, 4.74, 19.87], [-5.0, 9.7, 19.88], [-0.05, 4.8, 20.07], [-2.46, 9.78, 20.03], [-4.44, 2.09, 20.59], [-3.11, 7.12, 20.6], [-1.28, 6.19, 21.03], [-1.22, 1.21, 21.04], [-3.77, 3.82, 21.31], [-3.7, 8.9, 21.37], [-0.44, 7.81, 21.99], [-2.01, 2.86, 22.0], [-5.15, 5.07, 22.42], [-2.49, 0.32, 22.62], [-2.55, 5.21, 22.43], [-10.02, 0.25, 22.52], [-2.88, 7.98, 23.19], [-4.63, 2.83, 23.23], [-1.54, 3.94, 23.76], [-1.1, 8.87, 23.65], [-3.95, 6.35, 23.49], [-3.84, 1.21, 23.94], [-2.28, 2.29, 24.71], [-0.15, 7.43, 24.74], [-3.1, 5.24, 24.89], [-5.27, 0.15, 24.92], [-7.45, 4.96, 7.09], [-5.14, 9.94, 7.09], [-7.86, 7.79, 7.35], [-9.77, 2.81, 7.35], [-6.29, 3.78, 8.11], [-6.31, 8.76, 8.11], [-8.52, 6.2, 8.29], [-9.11, 1.21, 8.29], [-7.18, 2.09, 8.7], [-5.41, 7.07, 8.69], [-7.48, 4.78, 9.59], [-0.08, 9.77, 9.59], [-4.94, 4.8, 9.41], [-7.64, 9.78, 9.41], [-9.65, 2.19, 10.05], [-7.98, 7.17, 10.05], [-6.2, 6.12, 10.56], [-6.39, 1.14, 10.56], [-8.78, 3.84, 10.95], [-8.85, 8.82, 10.95], [-5.63, 7.86, 11.44], [-6.97, 2.87, 11.44], [-10.03, 5.19, 11.99], [-7.6, 0.21, 11.99], [-7.5, 5.25, 12.16], [-5.09, 0.27, 12.16], [-8.22, 7.89, 12.74], [-9.41, 2.9, 12.74], [-6.27, 3.84, 13.2], [-6.33, 8.82, 13.2], [-8.84, 6.13, 13.57], [-8.79, 1.15, 13.57], [-6.89, 2.08, 14.03], [-5.7, 7.07, 14.03], [-7.57, 4.75, 14.63], [-10.06, 9.73, 14.63], [-5.05, 4.75, 14.75], [-7.54, 9.73, 14.75], [-9.41, 2.08, 15.35], [-8.22, 7.07, 15.35], [-6.33, 6.13, 15.81], [-6.27, 1.15, 15.81], [-8.79, 3.84, 16.18], [-8.84, 8.82, 16.18], [-5.7, 7.89, 16.64], [-6.89, 2.9, 16.64], [-10.06, 5.22, 17.24], [-7.57, 0.23, 17.24], [-7.54, 5.22, 17.36], [-5.05, 0.23, 17.36], [-8.22, 7.89, 17.96], [-9.41, 2.9, 17.96], [-6.27, 3.84, 18.42], [-6.33, 8.82, 18.42], [-8.84, 6.13, 18.78], [-8.79, 1.15, 18.78], [-6.89, 2.08, 19.25], [-5.7, 7.07, 19.25], [-7.62, 4.72, 19.9], [-10.02, 9.72, 19.91], [-5.07, 4.76, 19.96], [-7.51, 9.77, 20.07], [-9.49, 2.13, 20.59], [-8.15, 7.13, 20.59], [-6.37, 6.1, 20.95], [-6.28, 1.16, 21.03], [-8.94, 3.86, 21.46], [-8.77, 8.86, 21.44], [-5.37, 7.64, 22.07], [-7.18, 2.76, 21.97], [-0.09, 5.23, 22.7], [-7.52, 0.2, 22.72], [-7.65, 5.19, 22.47], [-5.01, 0.16, 22.47], [-7.92, 7.78, 23.33], [-9.73, 2.89, 23.35], [-6.46, 3.77, 23.56], [-6.12, 8.74, 23.65], [-8.8, 6.12, 24.01], [-8.85, 1.26, 24.02], [-7.31, 2.38, 24.74], [-5.18, 7.27, 24.76], [-7.33, 5.06, 24.93], [-0.25, 0.22, 25.03], [-4.73, 3.06, 35.85], [-7.75, 4.06, 36.11], [-7.75, 4.06, 33.02], [-4.73, 3.06, 32.99], [-4.67, 3.09, 30.05], [-7.76, 4.04, 29.95], [-7.58, 3.84, 26.92], [-4.62, 2.99, 26.95], [-0.7, 5.05, 35.85], [-3.72, 6.05, 36.11], [-3.72, 6.05, 33.02], [-0.7, 5.06, 32.99], [-0.71, 5.03, 30.06], [-3.72, 6.06, 29.88], [-4.13, 6.11, 26.85], [-0.34, 4.67, 26.27], [-2.71, 9.04, 35.85], [-5.73, 0.07, 36.11], [-5.73, 0.07, 33.02], [-2.72, 9.04, 32.99], [-2.66, 9.05, 30.01], [-5.71, 0.08, 30.09], [-5.66, 0.07, 27.2], [-2.76, 8.94, 26.76], [-8.76, 1.07, 35.85], [-1.7, 2.06, 36.11], [-1.7, 2.06, 33.02], [-8.76, 1.07, 32.99], [-8.8, 1.04, 30.12], [-1.69, 2.07, 29.91], [-1.48, 1.77, 26.88], [-8.54, 1.01, 27.18], [-6.74, 7.05, 35.85], [-9.76, 8.04, 36.11], [-9.76, 8.04, 33.02], [-6.75, 7.05, 32.99], [-6.8, 7.04, 30.09], [-9.8, 8.0, 29.96], [-9.85, 8.26, 26.95], [-7.03, 7.22, 27.13]], "relaxed_positions_A": [[-2.42, 4.96, 7.09], [-0.1, 9.94, 7.09], [-2.82, 7.79, 7.35], [-4.73, 2.81, 7.35], [-1.25, 3.78, 8.11], [-1.27, 8.76, 8.11], [-3.48, 6.2, 8.29], [-4.07, 1.21, 8.29], [-2.14, 2.09, 8.7], [-0.37, 7.07, 8.69], [-2.44, 4.78, 9.59], [-5.11, 9.77, 9.59], [-9.98, 4.8, 9.41], [-2.61, 9.78, 9.41], [-4.61, 2.19, 10.05], [-2.94, 7.17, 10.05], [-1.17, 6.12, 10.56], [-1.35, 1.14, 10.56], [-3.74, 3.84, 10.95], [-3.81, 8.82, 10.95], [-0.59, 7.86, 11.44], [-1.93, 2.87, 11.44], [-4.99, 5.19, 11.99], [-2.56, 0.21, 11.99], [-2.47, 5.25, 12.16], [-0.05, 0.27, 12.16], [-3.18, 7.89, 12.74], [-4.37, 2.9, 12.74], [-1.23, 3.84, 13.2], [-1.29, 8.82, 13.2], [-3.81, 6.13, 13.57], [-3.75, 1.15, 13.57], [-1.86, 2.08, 14.03], [-0.66, 7.07, 14.03], [-2.53, 4.75, 14.63], [-5.02, 9.73, 14.63], [-0.01, 4.75, 14.75], [-2.51, 9.73, 14.75], [-4.37, 2.08, 15.35], [-3.18, 7.07, 15.35], [-1.29, 6.13, 15.81], [-1.23, 1.15, 15.81], [-3.75, 3.84, 16.18], [-3.81, 8.82, 16.18], [-0.66, 7.89, 16.64], [-1.86, 2.9, 16.64], [-5.02, 5.22, 17.24], [-2.53, 0.23, 17.24], [-2.51, 5.22, 17.36], [-0.01, 0.23, 17.36], [-3.18, 7.89, 17.96], [-4.37, 2.9, 17.96], [-1.23, 3.84, 18.42], [-1.29, 8.82, 18.42], [-3.81, 6.13, 18.78], [-3.75, 1.15, 18.78], [-1.86, 2.08, 19.25], [-0.66, 7.07, 19.25], [-2.56, 4.73, 19.82], [-5.0, 9.7, 19.83], [-0.05, 4.76, 20.04], [-2.47, 9.77, 19.99], [-4.41, 2.07, 20.56], [-3.13, 7.1, 20.56], [-1.28, 6.18, 21.04], [-1.2, 1.19, 21.06], [-3.75, 3.82, 21.35], [-3.73, 8.87, 21.38], [-0.53, 7.87, 21.92], [-1.92, 2.9, 21.93], [-5.15, 5.09, 22.41], [-2.48, 0.32, 22.52], [-2.57, 5.24, 22.41], [-10.0, 0.24, 22.55], [-2.93, 8.0, 23.19], [-4.58, 2.87, 23.19], [-1.49, 4.02, 23.82], [-1.12, 8.89, 23.69], [-4.01, 6.39, 23.52], [-3.76, 1.22, 23.88], [-2.25, 2.35, 24.61], [-0.13, 7.45, 24.64], [-3.08, 5.27, 24.86], [-5.03, 0.12, 24.92], [-7.45, 4.96, 7.09], [-5.14, 9.94, 7.09], [-7.86, 7.79, 7.35], [-9.77, 2.81, 7.35], [-6.29, 3.78, 8.11], [-6.31, 8.76, 8.11], [-8.52, 6.2, 8.29], [-9.11, 1.21, 8.29], [-7.18, 2.09, 8.7], [-5.41, 7.07, 8.69], [-7.48, 4.78, 9.59], [-0.08, 9.77, 9.59], [-4.94, 4.8, 9.41], [-7.64, 9.78, 9.41], [-9.65, 2.19, 10.05], [-7.98, 7.17, 10.05], [-6.2, 6.12, 10.56], [-6.39, 1.14, 10.56], [-8.78, 3.84, 10.95], [-8.85, 8.82, 10.95], [-5.63, 7.86, 11.44], [-6.97, 2.87, 11.44], [-10.03, 5.19, 11.99], [-7.6, 0.21, 11.99], [-7.5, 5.25, 12.16], [-5.09, 0.27, 12.16], [-8.22, 7.89, 12.74], [-9.41, 2.9, 12.74], [-6.27, 3.84, 13.2], [-6.33, 8.82, 13.2], [-8.84, 6.13, 13.57], [-8.79, 1.15, 13.57], [-6.89, 2.08, 14.03], [-5.7, 7.07, 14.03], [-7.57, 4.75, 14.63], [-10.06, 9.73, 14.63], [-5.05, 4.75, 14.75], [-7.54, 9.73, 14.75], [-9.41, 2.08, 15.35], [-8.22, 7.07, 15.35], [-6.33, 6.13, 15.81], [-6.27, 1.15, 15.81], [-8.79, 3.84, 16.18], [-8.84, 8.82, 16.18], [-5.7, 7.89, 16.64], [-6.89, 2.9, 16.64], [-10.06, 5.22, 17.24], [-7.57, 0.23, 17.24], [-7.54, 5.22, 17.36], [-5.05, 0.23, 17.36], [-8.22, 7.89, 17.96], [-9.41, 2.9, 17.96], [-6.27, 3.84, 18.42], [-6.33, 8.82, 18.42], [-8.84, 6.13, 18.78], [-8.79, 1.15, 18.78], [-6.89, 2.08, 19.25], [-5.7, 7.07, 19.25], [-7.61, 4.72, 19.82], [-10.03, 9.72, 19.85], [-5.06, 4.75, 19.95], [-7.52, 9.73, 20.01], [-9.45, 2.09, 20.56], [-8.19, 7.1, 20.52], [-6.39, 6.1, 20.99], [-6.28, 1.13, 21.04], [-8.96, 3.8, 21.51], [-8.78, 8.83, 21.46], [-5.4, 7.66, 22.01], [-7.11, 2.78, 21.89], [-0.08, 5.27, 22.63], [-7.52, 0.22, 22.58], [-7.65, 5.15, 22.43], [-5.02, 0.18, 22.44], [-7.93, 7.73, 23.1], [-9.61, 2.92, 23.35], [-6.45, 3.74, 23.55], [-6.2, 8.84, 23.75], [-8.78, 6.13, 23.97], [-8.76, 1.14, 24.14], [-7.21, 2.33, 24.72], [-5.26, 7.31, 24.72], [-7.3, 5.05, 24.87], [-0.29, 0.21, 25.07], [-4.68, 3.02, 35.9], [-7.7, 4.01, 36.17], [-7.7, 4.01, 33.07], [-4.69, 3.02, 33.04], [-4.69, 3.04, 30.07], [-7.71, 4.02, 30.0], [-7.56, 3.95, 26.93], [-4.61, 2.98, 27.01], [-0.65, 5.01, 35.9], [-3.67, 6.01, 36.17], [-3.67, 6.01, 33.07], [-0.66, 5.01, 33.04], [-0.64, 4.99, 30.1], [-3.67, 6.01, 29.96], [-3.96, 6.08, 26.91], [-0.34, 4.72, 26.23], [-2.67, 9.0, 35.9], [-5.69, 0.03, 36.17], [-5.69, 0.03, 33.07], [-2.67, 9.0, 33.04], [-2.64, 9.01, 30.02], [-5.69, 0.04, 30.05], [-5.83, 0.06, 27.04], [-2.68, 8.84, 26.91], [-8.71, 1.02, 35.9], [-1.66, 2.02, 36.17], [-1.66, 2.02, 33.07], [-8.72, 1.02, 33.04], [-8.75, 1.02, 30.16], [-1.67, 2.03, 29.95], [-1.54, 1.78, 26.83], [-8.63, 1.19, 27.24], [-6.7, 7.0, 35.9], [-9.72, 8.0, 36.17], [-9.72, 8.0, 33.07], [-6.7, 7.01, 33.04], [-6.73, 7.03, 30.14], [-9.75, 8.0, 29.93], [-9.57, 8.35, 26.79], [-6.84, 7.02, 27.27]], "largest_force_eV_per_A": 0.069}, "notes_on_the_results": {"warnings": ["HfO₂'s bare levels, and so the dipole, are those of its partly filled plane, and may be far from a real surface's. So may the line-up, where the crystals hardly bond."]}, "run_times": ["structure search with the learned potential PET-MAD and D3 (208 atoms): 437 s on 16 vCPUs (AMD EPYC).", "r²SCAN+rVV10 potentials and edges of a bulk crystal in our DFT code (24 atoms): 12 s on 16 vCPUs (Intel Xeon).", "HSE06 band edges of a bulk crystal in our DFT code (24 atoms): 25 s on 60 vCPUs (AMD EPYC).", "r²SCAN+rVV10 relaxation of a slab in our DFT code, 3 runs (40 to 208 atoms): 58 to 1,700 s each on 16 vCPUs (AMD EPYC, Intel Xeon).", "r²SCAN+rVV10 single point of a slab in our DFT code (208 atoms): 364 s on 60 vCPUs (AMD EPYC).", "r²SCAN+rVV10 single point of a slab in our DFT code, 2 runs (40 to 168 atoms): 63 to 384 s each on 16 vCPUs (AMD EPYC, Intel Xeon)."]}